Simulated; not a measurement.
{"series": "Clusters of 4 atoms on W(110), with half a layer of O in threefold hollows (2×1)", "what_changes": "the metal", "about": "These values are gathered from the members' own records, and the series may have further members that aren't given here. A pair of members is compared in the methods that have both. The methods disagree on it if two put it in opposite orders, each by more than any stated margin, and it's otherwise too close to tell if one is within that margin. Signs are counted likewise. A percentage is null where the mean size is within the margin. Agreement between methods doesn't show that they're right.", "quantities": [{"quantity": "heaped less flat, for the whole cluster (positive if flat is lower), in eV", "methods_and_checks": ["Slab DFT in our DFT code, on the lowest flat and heaped clusters that a search with learned potentials and DFT found. Each semilocal method relaxed those, and any hybrid's or VASP's values are single points. A positive binding is a gain. One that breaks or much stretches a bond of the slab counts as reacted, and is used only where no other was found, or where most clusters react. A cluster is heaped if an atom sits on top of others, or stands over 1.2 Å above one and clearly further from the slab, so an upright one counts. Any other is called flat, and can be tilted, puckered or even three-dimensional. Either may be a saddle. This method missed our own marks against measurements. In r²SCAN+rVV10, dimers' binding on metals had a median error of 47% (0.09 eV; always guessing the measured median gives 34%), too strong in 6 of 14, with the right sign in 10 of 11 changes over 0.1 eV. Lone atoms' binding, nearly all on metals, had a median error of 26% (0.53 eV; always guessing the measured median gives 15%), too strong in 21 of 26, with the right sign in 48 of 62 changes over 0.1 eV. Whether the flat cluster of six is the lower gave the observed wetting in 50 of 59 pairs, and wrongly said 'wets' in 9 and 'does not wet' in 0, while guessing that metals alone are wetted gets 50. No nitride, silica or passivated face was among these. The search can miss a form's lowest cluster, and the slab, its mesh or a sheet's cell can be too small. A search of twice the effort from another seed, on 25 random pairs whose surface mostly stays intact, ended over 0.1 eV lower for 8 of 129 structures and as much higher for 1 (by at most 1.2 eV, or 11% of that one's binding against free atoms). It found 6 forms that the first hadn't, and missed 3. With a denser mesh (and a metal one layer thicker) or a wider sheet, the binding per atom of 12 clusters of four against free atoms moved by at most 0.09 eV (2%). Heaped less flat moved by at most 0.11 eV (10% of its mean size), but for one case whose new search missed the lowest heap, by 2.0 eV."], "members": [{"member": "Ag", "note": "Its own record lists doubts.", "r²SCAN+rVV10": -0.18, "RPBE": -0.61, "PBEsol": -0.39}, {"member": "Au", "note": "Its flat form's atoms differ in height by 0.8 Å, so that form isn't a level layer. Its own record lists doubts.", "r²SCAN+rVV10": -1.41, "PBEsol": -1.48}, {"member": "Bi", "note": "Its flat form's atoms differ in height by 1.1 Å, so that form isn't a level layer. Its own record lists doubts.", "r²SCAN+rVV10": 0.88, "PBEsol": 0.86}, {"member": "Cu", "note": "Its own record lists doubts.", "r²SCAN+rVV10": 0.51}, {"member": "In", "r²SCAN+rVV10": 0.62}, {"member": "Ni", "note": "A reacted structure lies 0.8 eV lower in r²SCAN+rVV10. Its own record lists doubts.", "r²SCAN+rVV10": 0.8}, {"member": "Pd", "note": "A reacted structure lies 1.7 eV lower in r²SCAN+rVV10. Its own record lists doubts.", "r²SCAN+rVV10": 1.63, "RPBE": 1.13, "PBEsol": 1.56}, {"member": "Pt", "note": "A reacted structure lies 2.1 eV lower in r²SCAN+rVV10. Its own record lists doubts.", "r²SCAN+rVV10": -0.34, "PBEsol": -0.42}, {"member": "Sb", "note": "Its flat form's atoms differ in height by 1.1 Å, so that form isn't a level layer. Its own record lists doubts.", "r²SCAN+rVV10": 0.94, "RPBE": 0.34, "PBEsol": 0.91}, {"member": "Sn", "note": "Its flat form's atoms differ in height by 1.0 Å, so that form isn't a level layer. Its own record lists doubts.", "r²SCAN+rVV10": 0.58, "RPBE": 0.19, "PBEsol": 0.43}, {"member": "Zn", "note": "Its flat form's atoms differ in height by 1.0 Å, so that form isn't a level layer. Its own record lists doubts.", "r²SCAN+rVV10": 0.28, "PBEsol": 0.34}], "agreement": {"margin": 0.05, "PBEsol against r²SCAN+rVV10": {"on_each_member's_sign": {"agree": 8, "disagree": 0}, "on_each_pair's_order": {"agree": 26, "disagree": 0, "too_close_to_tell": 2}, "mean_difference": -0.0712, "mean_absolute_difference_as_percent_of_the_mean_size": 11.1, "mean_absolute_difference_in_changes_between_members_as_percent_of_their_mean_size": 8.6}, "RPBE against r²SCAN+rVV10": {"on_each_member's_sign": {"agree": 4, "disagree": 0}, "on_each_pair's_order": {"agree": 6, "disagree": 0}, "mean_difference": -0.48, "mean_absolute_difference_as_percent_of_the_mean_size": 57.7, "mean_absolute_difference_in_changes_between_members_as_percent_of_their_mean_size": 12.1}}}, {"quantity": "binding per atom, against lone adatoms, in eV", "methods_and_checks": ["Slab DFT in our DFT code, on the lowest flat and heaped clusters that a search with learned potentials and DFT found. Each semilocal method relaxed those, and any hybrid's or VASP's values are single points. A positive binding is a gain. One that breaks or much stretches a bond of the slab counts as reacted, and is used only where no other was found, or where most clusters react. A cluster is heaped if an atom sits on top of others, or stands over 1.2 Å above one and clearly further from the slab, so an upright one counts. Any other is called flat, and can be tilted, puckered or even three-dimensional. Either may be a saddle. This method missed our own marks against measurements. In r²SCAN+rVV10, dimers' binding on metals had a median error of 47% (0.09 eV; always guessing the measured median gives 34%), too strong in 6 of 14, with the right sign in 10 of 11 changes over 0.1 eV. Lone atoms' binding, nearly all on metals, had a median error of 26% (0.53 eV; always guessing the measured median gives 15%), too strong in 21 of 26, with the right sign in 48 of 62 changes over 0.1 eV. Whether the flat cluster of six is the lower gave the observed wetting in 50 of 59 pairs, and wrongly said 'wets' in 9 and 'does not wet' in 0, while guessing that metals alone are wetted gets 50. No nitride, silica or passivated face was among these. The search can miss a form's lowest cluster, and the slab, its mesh or a sheet's cell can be too small. A search of twice the effort from another seed, on 25 random pairs whose surface mostly stays intact, ended over 0.1 eV lower for 8 of 129 structures and as much higher for 1 (by at most 1.2 eV, or 11% of that one's binding against free atoms). It found 6 forms that the first hadn't, and missed 3. With a denser mesh (and a metal one layer thicker) or a wider sheet, the binding per atom of 12 clusters of four against free atoms moved by at most 0.09 eV (2%). Heaped less flat moved by at most 0.11 eV (10% of its mean size), but for one case whose new search missed the lowest heap, by 2.0 eV."], "members": [{"member": "Ag", "note": "Its own record lists doubts.", "r²SCAN+rVV10": 0.02, "RPBE": 0.04, "PBEsol": 0.03}, {"member": "Au", "note": "Its flat form's atoms differ in height by 0.8 Å, so that form isn't a level layer. Its own record lists doubts.", "r²SCAN+rVV10": -0.01, "RPBE": 0.01, "PBEsol": 0.02}, {"member": "Bi", "note": "Its flat form's atoms differ in height by 1.1 Å, so that form isn't a level layer. Its own record lists doubts.", "r²SCAN+rVV10": -0.23, "RPBE": -0.2, "PBEsol": -0.26}, {"member": "Cu", "note": "Its own record lists doubts.", "r²SCAN+rVV10": 0.17}, {"member": "In", "r²SCAN+rVV10": 0.06}, {"member": "Ni", "note": "A reacted structure lies 0.8 eV lower in r²SCAN+rVV10. Its own record lists doubts.", "r²SCAN+rVV10": 0.08, "RPBE": -0.03}, {"member": "Pd", "note": "A reacted structure lies 1.7 eV lower in r²SCAN+rVV10. Its own record lists doubts.", "r²SCAN+rVV10": -0.27, "RPBE": -0.35, "PBEsol": -0.25}, {"member": "Pt", "note": "A reacted structure lies 2.1 eV lower in r²SCAN+rVV10. Its own record lists doubts.", "r²SCAN+rVV10": -0.32, "RPBE": -0.27, "PBEsol": -0.27}, {"member": "Sb", "note": "Its flat form's atoms differ in height by 1.1 Å, so that form isn't a level layer. Its own record lists doubts.", "r²SCAN+rVV10": -0.35, "RPBE": -0.31, "PBEsol": -0.36}, {"member": "Sn", "note": "Its flat form's atoms differ in height by 1.0 Å, so that form isn't a level layer. Its own record lists doubts.", "r²SCAN+rVV10": -0.07, "RPBE": -0.14, "PBEsol": -0.09}, {"member": "Zn", "note": "Its flat form's atoms differ in height by 1.0 Å, so that form isn't a level layer. Its own record lists doubts.", "r²SCAN+rVV10": 0.18, "RPBE": 0.14, "PBEsol": 0.13}], "agreement": {"margin": 0.04, "RPBE against r²SCAN+rVV10": {"on_each_member's_sign": {"agree": 6, "disagree": 0, "too_close_to_tell": 3}, "on_each_pair's_order": {"agree": 29, "disagree": 2, "too_close_to_tell": 5}, "mean_difference": -0.0156, "mean_absolute_difference_as_percent_of_the_mean_size": 30.1, "mean_absolute_difference_in_changes_between_members_as_percent_of_their_mean_size": 30.6}, "PBEsol against r²SCAN+rVV10": {"on_each_member's_sign": {"agree": 6, "disagree": 0, "too_close_to_tell": 2}, "on_each_pair's_order": {"agree": 23, "disagree": 0, "too_close_to_tell": 5}, "mean_difference": 0.0, "mean_absolute_difference_as_percent_of_the_mean_size": 15.2, "mean_absolute_difference_in_changes_between_members_as_percent_of_their_mean_size": 18.0}}}, {"quantity": "energy per atom over the bulk metal, in eV", "methods_and_checks": ["Slab DFT in our DFT code, on the lowest flat and heaped clusters that a search with learned potentials and DFT found. Each semilocal method relaxed those, and any hybrid's or VASP's values are single points. A positive binding is a gain. One that breaks or much stretches a bond of the slab counts as reacted, and is used only where no other was found, or where most clusters react. A cluster is heaped if an atom sits on top of others, or stands over 1.2 Å above one and clearly further from the slab, so an upright one counts. Any other is called flat, and can be tilted, puckered or even three-dimensional. Either may be a saddle. This method missed our own marks against measurements. In r²SCAN+rVV10, dimers' binding on metals had a median error of 47% (0.09 eV; always guessing the measured median gives 34%), too strong in 6 of 14, with the right sign in 10 of 11 changes over 0.1 eV. Lone atoms' binding, nearly all on metals, had a median error of 26% (0.53 eV; always guessing the measured median gives 15%), too strong in 21 of 26, with the right sign in 48 of 62 changes over 0.1 eV. Whether the flat cluster of six is the lower gave the observed wetting in 50 of 59 pairs, and wrongly said 'wets' in 9 and 'does not wet' in 0, while guessing that metals alone are wetted gets 50. No nitride, silica or passivated face was among these. The search can miss a form's lowest cluster, and the slab, its mesh or a sheet's cell can be too small. A search of twice the effort from another seed, on 25 random pairs whose surface mostly stays intact, ended over 0.1 eV lower for 8 of 129 structures and as much higher for 1 (by at most 1.2 eV, or 11% of that one's binding against free atoms). It found 6 forms that the first hadn't, and missed 3. With a denser mesh (and a metal one layer thicker) or a wider sheet, the binding per atom of 12 clusters of four against free atoms moved by at most 0.09 eV (2%). Heaped less flat moved by at most 0.11 eV (10% of its mean size), but for one case whose new search missed the lowest heap, by 2.0 eV."], "members": [{"member": "Ag", "note": "Its own record lists doubts.", "r²SCAN+rVV10": 0.64, "RPBE": 0.36, "PBEsol": 0.6}, {"member": "Au", "note": "Its flat form's atoms differ in height by 0.8 Å, so that form isn't a level layer. Its own record lists doubts.", "r²SCAN+rVV10": 0.34, "RPBE": 0.07, "PBEsol": 0.32}, {"member": "Cu", "note": "Its own record lists doubts.", "r²SCAN+rVV10": 0.78}, {"member": "Ni", "note": "A reacted structure lies 0.8 eV lower in r²SCAN+rVV10. Its own record lists doubts.", "r²SCAN+rVV10": 0.89, "RPBE": 0.74}, {"member": "Pd", "note": "A reacted structure lies 1.7 eV lower in r²SCAN+rVV10. Its own record lists doubts.", "r²SCAN+rVV10": 0.49, "RPBE": 0.38, "PBEsol": 0.5}, {"member": "Pt", "note": "A reacted structure lies 2.1 eV lower in r²SCAN+rVV10. Its own record lists doubts.", "r²SCAN+rVV10": 0.63, "RPBE": 0.39, "PBEsol": 0.66}, {"member": "Zn", "note": "Its flat form's atoms differ in height by 1.0 Å, so that form isn't a level layer. Its own record lists doubts.", "r²SCAN+rVV10": 0.37, "RPBE": 0.24, "PBEsol": 0.38}], "agreement": {"margin": 0.04, "RPBE against r²SCAN+rVV10": {"on_each_member's_sign": {"agree": 6, "disagree": 0}, "on_each_pair's_order": {"agree": 11, "disagree": 0, "too_close_to_tell": 4}, "mean_difference": -0.197, "mean_absolute_difference_as_percent_of_the_mean_size": 35.1, "mean_absolute_difference_in_changes_between_members_as_percent_of_their_mean_size": 36.8}, "PBEsol against r²SCAN+rVV10": {"on_each_member's_sign": {"agree": 5, "disagree": 0}, "on_each_pair's_order": {"agree": 8, "disagree": 0, "too_close_to_tell": 2}, "mean_difference": -0.002, "mean_absolute_difference_as_percent_of_the_mean_size": 4.5, "mean_absolute_difference_in_changes_between_members_as_percent_of_their_mean_size": 19.8}}}]}